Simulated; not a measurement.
{"formula": "Cs3AsO3S", "space_group": "P2_1/m", "property": "effective masses", "method": {"name": "r²SCAN+rVV10 without spin–orbit coupling or phonons, as the bare bands' conductivity masses, averaged over each edge's carriers at 300 K", "program": "The DFT code and BoltzTraP2 26.3.1", "known_error": "We have no test on bands as narrow as its holes', whose masses depend strongly on the functional, and whose real carriers often hop as small polarons, while in our tests the electrons' masses of 12 semiconductors were 8% off HSE06's."}, "notes": ["A carrier's mass is the harmonic mean over directions.", "The distance to the next band is the least at one k-point, among the states within 0.1 eV of the edge.", "A density-of-states mass gives the effective density of states at 300 K, and can lie under the conductivity mass where a band isn't parabolic.", "The remaining notes are on the crystal's structure and ground state.", "The gap in r²SCAN+rVV10 is typically 20 to 30% too narrow, by our tests."], "values": {"electron_mass_mₑ": 0.46, "electron_masses_by_direction_mₑ": {"at 2° from [10−1]": 0.34, "along b": 0.55, "at 17° from [101]": 0.57}, "electron_density_of_states_mass_mₑ": 0.46, "effective_density_of_conduction_states_at_300_K_per_cm3": 7.7e+18, "conduction_bottom_at": "Γ", "distance_to_the_next_conduction_band_eV": 0.84, "hole_mass_mₑ": 7.8, "hole_masses_by_direction_mₑ": {"along b": 4.7, "at 8° from a": 7.3, "at 8° from the normal to the ab plane": 28}, "hole_density_of_states_mass_mₑ": 6.5, "effective_density_of_valence_states_at_300_K_per_cm3": 4.2e+20, "valence_top_at": "Γ", "distance_to_the_next_valence_band_eV": 0.0}, "structure": {"cell": {"a": 6.778, "b": 6.322, "c": 9.532, "beta": 98.47}, "sites": [["Cs", "2e", 0.1747, 0.25, 0.0279], ["Cs", "2e", 0.2367, 0.25, 0.5096], ["Cs", "2e", 0.7019, 0.25, 0.2413], ["As", "2e", 0.8139, 0.25, 0.7112], ["O", "2e", 0.7023, 0.25, 0.5406], ["O", "4f", 0.0411, 0.532, 0.2556], ["S", "2e", 0.5891, 0.25, 0.8551]], "relaxed_in": "r²SCAN+rVV10", "starting_structure": "a guess, made by putting other elements into another crystal's structure, and relaxing or resizing it with learned potentials"}, "ground_state": {"method": "r²SCAN+rVV10", "program": "dft", "energy_above_hull_meV_per_atom": 0, "magnetic_order": "none"}, "run_times": {"this_property": ["r²SCAN+rVV10 single point with band energies, 6 runs (16 atoms, 24 k-points): from 8 s (bands at 61 k-points) to 29 s (bands at 250 k-points) on 16 vCPUs, summing to 1.7 min.", "BoltzTraP2, band interpolation and Boltzmann transport (16 atoms, 6 bands, 475 irreducible k-points): 16 s on 4 vCPUs (Intel Xeon).", "Together these used 29 vCPU-minutes."]}}